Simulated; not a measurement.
{"series": "Adsorption of the methylaluminium chlorides on Si₀.₅Ge₀.₅(100)-(2×1), with one H on each dimer atom, beyond DFT", "what_changes": "the number of Cl", "about": "These values are gathered from the members' own records, and the series may have further members that aren't given here. A pair of members is compared in the methods that have both. The methods disagree on it if two put it in opposite orders, each by more than any stated margin, and it's otherwise too close to tell if one is within that margin. Signs are counted likewise. A percentage is null where the mean size is within the margin. Agreement between methods doesn't show that they're right.", "quantities": [{"quantity": "adsorption energy, in eV", "methods_and_checks": ["Plane-wave PAW DFT, with one adsorbate in a periodic slab's cell. A learned potential proposed the poses, r²SCAN+rVV10 relaxed the best, and the other functionals took its lowest structure, which they relaxed again on metals and left as it was elsewhere, so another form may be lower in them. Each value is for the lowest structure found in which the adsorbate stays whole, counted from the clean slab and the free adsorbate, and is negative for binding. A member that reacted in every start, or in effect in its lowest structure, is missing. Reactions weren't searched for and no barrier was calculated, so a member with no remark on a lower product may be only metastable too. Members can also differ in their cell, as each one's coverage shows, and unlike surfaces in their slab's thickness and in how fully they're ended. The methods beyond DFT are single points on r²SCAN+rVV10's structures. The RPA takes the whole slab and PBEsol's orbitals, and rSE adds renormalised single excitations. A CCSD(T)-corrected value is RPA+rSE's on the slab, or failing that r²SCAN+rVV10's, plus CCSD(T)'s difference from it on a capped cluster."], "members": [{"member": "AlMe3", "note": "0.8 per nm²; Al partly bonded to the surface's H at 1.98 Å; counted from the monomer, though its vapour can be largely dimers; the search also met a lower product of a reaction, at -0.95 eV in r²SCAN+rVV10; in r²SCAN+rVV10 its class is unchecked against measurements; in RPA+rSE its class is unchecked against measurements", "RPA+rSE": -0.57, "RPA": -0.42, "r²SCAN+rVV10": -0.55, "rev-vdW-DF2": -0.51, "RPBE-D3": -0.48, "HSE06-D3": -0.68, "ωB97M-V": -0.61}, {"member": "AlMe2Cl", "note": "0.8 per nm²; Al partly bonded to the surface's H at 1.90 Å; counted from the monomer, though its vapour can be largely dimers; in r²SCAN+rVV10 its class is unchecked against measurements; in RPA+rSE its class is unchecked against measurements", "RPA+rSE": -0.68, "RPA": -0.52, "r²SCAN+rVV10": -0.65, "rev-vdW-DF2": -0.6, "RPBE-D3": -0.57, "HSE06-D3": -0.79, "ωB97M-V": -0.7}, {"member": "AlCl3", "note": "0.8 per nm²; Al bonded to the surface's H at 1.80 Å; counted from the monomer, though its vapour can be largely dimers; in r²SCAN+rVV10 its class is unchecked against measurements; in RPA+rSE its class is unchecked against measurements", "RPA+rSE": -0.83, "RPA": -0.68, "r²SCAN+rVV10": -0.82, "rev-vdW-DF2": -0.77, "RPBE-D3": -0.78, "HSE06-D3": -0.99, "ωB97M-V": -0.85}], "agreement": {"margin": 0.05, "all methods": {"on_each_member's_sign": {"agree": 3, "disagree": 0}, "on_each_pair's_order": {"agree": 3, "disagree": 0}}, "RPA against RPA+rSE": {"on_each_member's_sign": {"agree": 3, "disagree": 0}, "on_each_pair's_order": {"agree": 3, "disagree": 0}, "mean_difference": 0.153, "mean_absolute_difference_as_percent_of_the_mean_size": 22.1, "mean_absolute_difference_in_changes_between_members_as_percent_of_their_mean_size": 3.8}, "r²SCAN+rVV10 against RPA+rSE": {"on_each_member's_sign": {"agree": 3, "disagree": 0}, "on_each_pair's_order": {"agree": 3, "disagree": 0}, "mean_difference": 0.02, "mean_absolute_difference_as_percent_of_the_mean_size": 2.9, "mean_absolute_difference_in_changes_between_members_as_percent_of_their_mean_size": 7.7}, "rev-vdW-DF2 against RPA+rSE": {"on_each_member's_sign": {"agree": 3, "disagree": 0}, "on_each_pair's_order": {"agree": 3, "disagree": 0}, "mean_difference": 0.0667, "mean_absolute_difference_as_percent_of_the_mean_size": 9.6, "mean_absolute_difference_in_changes_between_members_as_percent_of_their_mean_size": 7.7}, "RPBE-D3 against RPA+rSE": {"on_each_member's_sign": {"agree": 3, "disagree": 0}, "on_each_pair's_order": {"agree": 3, "disagree": 0}, "mean_difference": 0.0833, "mean_absolute_difference_as_percent_of_the_mean_size": 12.0, "mean_absolute_difference_in_changes_between_members_as_percent_of_their_mean_size": 23.1}, "HSE06-D3 against RPA+rSE": {"on_each_member's_sign": {"agree": 3, "disagree": 0}, "on_each_pair's_order": {"agree": 3, "disagree": 0}, "mean_difference": -0.127, "mean_absolute_difference_as_percent_of_the_mean_size": 18.3, "mean_absolute_difference_in_changes_between_members_as_percent_of_their_mean_size": 19.2}, "ωB97M-V against RPA+rSE": {"on_each_member's_sign": {"agree": 3, "disagree": 0}, "on_each_pair's_order": {"agree": 3, "disagree": 0}, "mean_difference": -0.0267, "mean_absolute_difference_as_percent_of_the_mean_size": 3.8, "mean_absolute_difference_in_changes_between_members_as_percent_of_their_mean_size": 7.7}}}]}